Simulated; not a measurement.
{"material": "I4/mmm La₂BiO₂(101) on F-43m ZnS(110)", "family": "metals on semiconductors and insulators", "design": {"substrate": "ZnS", "film": "La2BiO2", "fit": 1}, "method": "One abrupt interface between two stoichiometric slabs in vacuum, at 0 K, with the film strained to the substrate. Indices are on the axes of each space group's standard setting. Each crystal was relaxed beforehand in r²SCAN+rVV10 in VASP. The learned potential PET-MAD ranked its faces and endings, and with D3 chose the arrangement, and but for magnetic metals and some other magnets set the film's thinning and inner displacements and each slab's far face, which DFT holds as they are. r²SCAN+rVV10 in our DFT code (PAW, 480 eV, dipole correction) relaxed up to 6 Å on each side of the interface, and the same atoms of each slab alone, for up to three pairs of endings. The values are those of the pair with the highest work of separation less the cost of its two cuts, which is the potential's less what the bare slabs gain in DFT. Band edges are those of the unstrained bulk crystals in HSE06, plus any spin–orbit shift from r²SCAN in VASP, lined up by the atoms' potentials in each slab's middle, and followed to the interface along any field there.", "check_against_measurements": {"summary": "The barriers were compared with published measurements on 249 pairs, whatever face was measured and with a pair's two barriers related by its measured gap, and were 0.45 eV off for electrons and 0.53 for holes (root mean square), with the largest misses on wide gaps. Their differences between two substrates under one metal beat predicting none, though for electrons only narrowly without the gaps of over 5 eV, but those between two metals on one substrate didn't: they were 0.44 eV off against 0.38, though 70% of those measured at 0.2 eV or more had the right sign. The works were compared with those of 62 pairs, mostly from liquid drops on ceramics or glass and then raised by 28% (the median by which the solid metals' calculated surface energies exceed their liquids' measured surface tensions), and were 0.76 J/m² too high on average, most of all on nitrides, SiC and diamond, and their differences were worse than predicting none (1.04 against 0.54 J/m²). The dipole is unchecked. Where two metals' barriers were calculated to differ by 0.65 eV or more, the measured difference was typically a third of that, so a ranking of metals is the calculation's, and may not hold in real contacts. The 25 electron barriers that were calculated at 0.6 eV or less, with 1.5 eV or more for holes, were 0.5 eV too low on average. About a fifth of the library was added after this comparison: most of its magnets, ordered alloys and semimetals, every crystal of over 24 atoms, and those with Pr, Nd or a noble gas. Eleven electron barriers with those metals, seven of them Cr's, were then 0.77 eV off, or 0.43 without Cr on BN, which was 2.2 eV too low. Three more were stopped unfinished.", "properties": {"electron barrier": {"bar": "missed, with an error in a change of substrate of 0.63 eV, against a bar of 0.40 and 1.31 for predicting no change", "least_change_taken_as_resolved": "0.65 eV"}, "hole barrier": {"bar": "missed, with an error in a change of substrate of 0.80 eV, against a bar of 0.40 and 1.71 for predicting no change", "least_change_taken_as_resolved": "0.8 eV"}}, "failed": {"a barrier's change between two metals on one substrate": "an error of 0.44 eV, against a bar of 0.40 and 0.38 for predicting no change", "work of separation": "an error in a change of 1.04 J/m², against a bar of 0.45 and 0.54 for predicting no change"}}, "known_limit": "Against measurements of liquid metals on crystals with a gap, this method's works of separation did worse than predicting no change. They are those of ideal, clean faces, and can be many times the measured ones, above all on diamond, SiC and nitrides. Our DFT code often warns that a k-mesh, which is shifted off Γ, lacks the crystal's symmetry. For 107 bulk crystals with that warning, the HSE06 gaps were within 0.1 eV of VASP's. Its effect on the slabs is untested.", "warnings": ["Nothing tests how far the two crystals would react in time, or whether this interface could be grown. Other faces, endings or oxygen contents can give very different values."], "substrate": {"formula": "ZnS", "space_group": "F-43m", "lattice_lengths_A": [5.37, 5.37, 5.37], "face": "(110)", "cells_in_the_ending": 1, "outer_planes_before_relaxing": "ZnS, ZnS at 1.9 Å", "on_the_relaxed_bare_face": "each element's outermost atom lies at a depth of 0.0 Å for S and 0.6 Å for Zn", "hse06_gap_eV": 3.4, "r2scan_rvv10_gap_without_spin_orbit_coupling_eV": 2.7, "spin_orbit_coupling_included": true, "bare_ionisation_energy_eV": 6.79, "bare_electron_affinity_eV": 3.39}, "film": {"formula": "La2BiO2", "space_group": "I4/mmm", "lattice_lengths_A": [4.058, 4.058, 14.129], "face": "(101)", "cells_in_the_ending": 1, "outer_planes_before_relaxing": "O, La at 0.3 Å, La at 1.6 Å, O at 2.0 Å", "on_the_relaxed_bare_face": "each element's outermost atom lies at a depth of 0.0 Å for O, 0.4 Å for La and 2.5 Å for Bi", "note": "The lattice lengths are the unstrained crystal's, and the bare levels the strained film's.", "bare_work_function_eV": 1.66}, "fit": "4 cells of La₂BiO₂(101) on 6 of ZnS(110), with [11-1] along [1-10], in 122.4 Å² and 180 atoms; the film is strained by +3.6% and −1.0% in the plane and −1.2% along its normal", "values": {"electron_barrier_eV": 0.89, "hole_barrier_eV": 2.52, "work_of_separation_J_per_m2": 0.68, "shortest_distance_across_A": 1.97, "interface_dipole_eV": -2.61}, "standard_errors": {}, "definitions": {"electron_barrier_eV": "The substrate's conduction edge less the Fermi level.", "hole_barrier_eV": "The Fermi level less the substrate's valence edge.", "work_of_separation_J_per_m2": "The energy to part the interface into two relaxed slabs, with the film still strained.", "shortest_distance_across_A": "The shortest distance between an atom of the substrate and one of the film.", "interface_dipole_eV": "How far joining raises the film's levels against the substrate's, from where a common vacuum level puts them."}, "search": ["the learned potential PET-MAD, with D3's dispersion, relaxed 32 placings of 2 pairs of endings, and has a work of separation of 0.69 J/m² for this one", "ZnS ends, before relaxing and in one cell of its face, in ZnS, ZnS at 1.9 Å", "La₂BiO₂ ends, before relaxing and in one cell of its face, in O, La at 0.3 Å, La at 1.6 Å, O at 2.0 Å"], "other_endings": ["in the same DFT with La₂BiO₂ ending in Bi, O at 1.0 Å, La at 1.3 Å, La at 2.6 Å, which ranks 0.23 J/m² behind: electron barrier 1.17 eV, hole barrier 2.24 eV, dipole −1.16 eV and work of separation 0.44 J/m², with a bare work function of 3.40 eV for La₂BiO₂ and Bi–Zn nearest across (its joined cell's furthest atom, of Bi, moved 0.92 Å; less sure, for a slab that may have changed form)"], "bonding": "shortest distance across 1.97 Å (O–Zn, the film's atom first); contacts within 1.17 times their covalent radii and 0.7 Å of both atoms' shortest: O–Zn 1.6 per nm² at 1.97–2.03 Å, La–S 4.1 per nm² at 2.93–3.32 Å, La–Zn 2.5 per nm² at 3.28–3.71 Å", "structure": {"cell_A": [[-7.595, 0.0, 0.0], [-3.798, -16.111, 0.0], [0.0, 0.0, 43.2]], "symbols": "Zn S Zn S Zn S Zn S Zn S Zn S Zn S Zn S Zn S Zn S Zn S Zn S Zn S Zn S Zn S Zn S Zn S Zn S Zn S Zn S Zn S Zn S Zn S Zn S Zn S Zn S Zn S Zn S Zn S Zn S Zn S Zn S Zn S Zn S Zn S Zn S Zn S Zn S Zn S Zn S Zn S Zn S Zn S Zn S Zn S Zn S Zn S Zn S Zn S Zn S Zn S Zn S Zn S Zn S Zn S Zn S Zn S Zn S Zn S Zn S Bi O La La O Bi O La La O Bi O La La O Bi O La La O Bi O La La O Bi O La La O Bi O La La O Bi O La La O Bi O La La O Bi O La La O Bi O La La O Bi O La La O", "substrate_atoms": 120, "positions_from_the_learned_potential_A": [[-5.7, -7.67, 7.59], [-3.8, -6.62, 7.02], [-7.59, -10.74, 8.96], [-5.7, -9.4, 9.06], [-5.7, -8.05, 10.97], [-7.59, -6.69, 10.92], [-3.8, -5.37, 12.84], [-5.7, -9.4, 12.84], [-5.7, -8.06, 14.74], [-3.8, -6.71, 14.74], [-7.6, -10.74, 16.64], [-5.7, -9.4, 16.64], [-5.7, -8.06, 18.54], [-7.6, -6.71, 18.54], [-7.6, -10.77, 20.45], [-5.7, -9.43, 20.43], [-5.74, -8.05, 22.26], [-7.63, -6.72, 22.32], [-7.67, -10.45, 24.28], [-5.6, -9.27, 24.23], [-5.7, -2.3, 7.59], [-3.8, -1.25, 7.02], [-7.59, -5.37, 8.96], [-5.7, -4.03, 9.06], [-5.7, -2.67, 10.97], [-7.59, -1.32, 10.92], [-3.8, -0.0, 12.84], [-5.7, -4.03, 12.84], [-5.7, -2.69, 14.74], [-3.8, -1.34, 14.74], [-7.6, -5.37, 16.64], [-5.7, -4.03, 16.64], [-5.7, -2.69, 18.54], [-7.6, -1.34, 18.54], [-7.6, -5.36, 20.4], [-5.69, -4.02, 20.46], [-5.72, -2.79, 22.42], [-7.58, -1.44, 22.25], [-7.92, -5.55, 24.25], [-5.91, -4.08, 24.38], [-1.9, -7.67, 7.59], [-7.6, -6.62, 7.02], [-3.8, -10.74, 8.96], [-9.49, -9.4, 9.06], [-1.9, -8.05, 10.97], [-3.8, -6.69, 10.92], [-7.6, -5.37, 12.84], [-9.49, -9.4, 12.84], [-1.9, -8.06, 14.74], [-7.6, -6.71, 14.74], [-3.8, -10.74, 16.64], [-9.49, -9.4, 16.64], [-1.9, -8.06, 18.54], [-3.8, -6.71, 18.54], [-3.78, -10.73, 20.37], [-9.49, -9.4, 20.46], [-1.93, -8.02, 22.3], [-3.85, -6.71, 22.25], [-3.68, -10.28, 23.69], [-9.53, -9.08, 24.38], [-1.9, -2.3, 7.59], [-7.6, -1.25, 7.02], [-3.8, -5.37, 8.96], [-1.9, -4.03, 9.06], [-1.9, -2.67, 10.97], [-3.8, -1.32, 10.92], [-0.0, -0.0, 12.84], [-1.9, -4.03, 12.84], [-1.9, -2.69, 14.74], [-7.6, -1.34, 14.74], [-3.8, -5.37, 16.64], [-1.9, -4.03, 16.64], [-1.9, -2.69, 18.54], [-3.8, -1.34, 18.54], [-3.79, -5.34, 20.35], [-1.89, -4.01, 20.46], [-1.93, -2.73, 22.38], [-3.83, -1.38, 22.35], [-3.98, -5.06, 23.77], [-2.08, -4.01, 24.29], [-5.7, -13.04, 7.59], [-3.8, -11.99, 7.02], [-3.8, -0.0, 8.96], [-5.7, -14.77, 9.06], [-5.7, -13.42, 10.97], [-7.59, -12.06, 10.92], [-3.8, -10.74, 12.84], [-5.7, -14.77, 12.84], [-5.7, -13.43, 14.74], [-3.8, -12.08, 14.74], [-3.8, 0.0, 16.64], [-5.7, -14.77, 16.64], [-5.7, -13.43, 18.54], [-7.6, -12.08, 18.54], [-3.81, -0.02, 20.41], [-5.71, -14.75, 20.46], [-5.66, -13.32, 22.28], [-7.56, -11.99, 22.51], [-7.4, -15.76, 23.79], [-5.41, -14.72, 24.14], [-9.5, -13.04, 7.59], [-7.6, -11.99, 7.02], [-7.59, -0.0, 8.96], [-9.49, -14.77, 9.06], [-9.49, -13.42, 10.97], [-3.8, -12.06, 10.92], [-7.6, -10.74, 12.84], [-9.49, -14.77, 12.84], [-9.49, -13.43, 14.74], [-7.6, -12.08, 14.74], [0.0, 0.0, 16.64], [-9.49, -14.77, 16.64], [-9.49, -13.43, 18.54], [-3.8, -12.08, 18.54], [-3.8, -16.09, 20.37], [-9.49, -14.74, 20.52], [-9.39, -13.41, 22.44], [-3.7, -12.06, 22.33], [-11.09, -15.78, 23.55], [-9.32, -14.72, 24.46], [-7.69, -5.88, 36.18], [-3.13, -8.88, 36.01], [-4.57, -7.09, 35.84], [-9.15, -8.46, 34.4], [-3.15, -6.72, 34.03], [-6.91, -5.68, 33.28], [-2.15, -8.61, 32.06], [-3.72, -6.85, 31.78], [-8.0, -8.18, 30.55], [-1.93, -6.43, 30.13], [-5.59, -5.72, 28.94], [-8.58, -8.35, 28.13], [-2.42, -6.52, 27.86], [-6.91, -8.01, 26.59], [-8.16, -6.11, 26.13], [-6.74, -9.9, 36.18], [-9.77, -12.9, 36.01], [-3.62, -11.12, 35.84], [-8.2, -12.49, 34.4], [-9.79, -10.75, 34.03], [-5.96, -9.71, 33.28], [-8.8, -12.63, 32.06], [-2.77, -10.88, 31.78], [-7.03, -12.19, 30.63], [-8.62, -10.43, 30.19], [-4.81, -9.03, 28.97], [-7.66, -12.32, 28.35], [-9.24, -10.63, 27.98], [-6.0, -12.09, 26.81], [-7.55, -10.47, 26.28], [-5.79, -13.93, 36.18], [-5.02, -0.82, 36.01], [-10.26, -15.15, 35.84], [-3.45, -0.4, 34.4], [-8.84, -14.78, 34.03], [-5.01, -13.74, 33.28], [-4.05, -0.55, 32.06], [-9.42, -14.91, 31.78], [-2.28, -0.13, 30.66], [-7.63, -14.46, 30.27], [-3.8, -13.21, 29.06], [-2.89, -0.26, 28.39], [-8.33, -14.64, 28.07], [-4.98, -15.86, 26.97], [-6.61, -14.2, 26.69], [-1.04, -1.85, 36.18], [-4.07, -4.85, 36.01], [-5.52, -3.06, 35.84], [-2.5, -4.43, 34.4], [-4.1, -2.69, 34.03], [-7.86, -1.65, 33.28], [-3.1, -4.58, 32.06], [-4.67, -2.82, 31.78], [-1.33, -4.18, 30.59], [-2.87, -2.43, 30.21], [-6.54, -1.44, 29.03], [-1.86, -4.28, 28.21], [-3.42, -2.49, 27.97], [-7.76, -3.66, 26.78], [-1.62, -1.9, 26.55]], "relaxed_positions_A": [[-5.7, -7.67, 7.59], [-3.8, -6.62, 7.02], [-7.59, -10.74, 8.96], [-5.7, -9.4, 9.06], [-5.7, -8.05, 10.97], [-7.59, -6.69, 10.92], [-3.8, -5.37, 12.84], [-5.7, -9.4, 12.84], [-5.7, -8.06, 14.74], [-3.8, -6.71, 14.74], [-7.6, -10.74, 16.64], [-5.7, -9.4, 16.64], [-5.7, -8.06, 18.54], [-7.6, -6.71, 18.54], [-7.6, -10.76, 20.48], [-5.68, -9.44, 20.4], [-5.7, -8.14, 22.31], [-7.6, -6.76, 22.27], [-7.62, -10.32, 24.23], [-5.52, -9.3, 24.23], [-5.7, -2.3, 7.59], [-3.8, -1.25, 7.02], [-7.59, -5.37, 8.96], [-5.7, -4.03, 9.06], [-5.7, -2.67, 10.97], [-7.59, -1.32, 10.92], [-3.8, 0.0, 12.84], [-5.7, -4.03, 12.84], [-5.7, -2.69, 14.74], [-3.8, -1.34, 14.74], [-7.6, -5.37, 16.64], [-5.7, -4.03, 16.64], [-5.7, -2.69, 18.54], [-7.6, -1.34, 18.54], [-7.58, -5.37, 20.43], [-5.68, -4.02, 20.43], [-5.72, -2.78, 22.4], [-7.58, -1.43, 22.22], [-7.93, -5.58, 24.16], [-5.89, -4.08, 24.33], [-1.9, -7.67, 7.59], [-7.6, -6.62, 7.02], [-3.8, -10.74, 8.96], [-9.49, -9.4, 9.06], [-1.9, -8.05, 10.97], [-3.8, -6.69, 10.92], [-7.6, -5.37, 12.84], [-9.49, -9.4, 12.84], [-1.9, -8.06, 14.74], [-7.6, -6.71, 14.74], [-3.8, -10.74, 16.64], [-9.49, -9.4, 16.64], [-1.9, -8.06, 18.54], [-3.8, -6.71, 18.54], [-3.76, -10.77, 20.49], [-9.48, -9.4, 20.44], [-1.93, -8.09, 22.38], [-3.84, -6.73, 22.22], [-3.5, -10.81, 24.95], [-9.46, -8.98, 24.45], [-1.9, -2.3, 7.59], [-7.6, -1.25, 7.02], [-3.8, -5.37, 8.96], [-1.9, -4.03, 9.06], [-1.9, -2.67, 10.97], [-3.8, -1.32, 10.92], [0.0, 0.0, 12.84], [-1.9, -4.03, 12.84], [-1.9, -2.69, 14.74], [-7.6, -1.34, 14.74], [-3.8, -5.37, 16.64], [-1.9, -4.03, 16.64], [-1.9, -2.69, 18.54], [-3.8, -1.34, 18.54], [-3.78, -5.35, 20.38], [-1.88, -4.01, 20.43], [-1.93, -2.72, 22.37], [-3.82, -1.37, 22.32], [-3.98, -5.11, 23.74], [-2.07, -4.04, 24.24], [-5.7, -13.04, 7.59], [-3.8, -11.99, 7.02], [-3.8, -0.0, 8.96], [-5.7, -14.77, 9.06], [-5.7, -13.42, 10.97], [-7.59, -12.06, 10.92], [-3.8, -10.74, 12.84], [-5.7, -14.77, 12.84], [-5.7, -13.43, 14.74], [-3.8, -12.08, 14.74], [-3.8, 0.0, 16.64], [-5.7, -14.77, 16.64], [-5.7, -13.43, 18.54], [-7.6, -12.08, 18.54], [-3.81, 0.02, 20.41], [-5.71, -14.72, 20.46], [-5.56, -13.22, 22.3], [-7.54, -11.99, 22.51], [-7.42, -15.74, 23.76], [-5.41, -14.75, 24.1], [-9.5, -13.04, 7.59], [-7.6, -11.99, 7.02], [-7.59, -0.0, 8.96], [-9.49, -14.77, 9.06], [-9.49, -13.42, 10.97], [-3.8, -12.06, 10.92], [-7.6, -10.74, 12.84], [-9.49, -14.77, 12.84], [-9.49, -13.43, 14.74], [-7.6, -12.08, 14.74], [0.0, 0.0, 16.64], [-9.49, -14.77, 16.64], [-9.49, -13.43, 18.54], [-3.8, -12.08, 18.54], [-3.8, -16.06, 20.37], [-9.49, -14.72, 20.52], [-9.46, -13.3, 22.47], [-3.69, -11.94, 22.47], [-11.09, -15.78, 23.54], [-9.33, -14.75, 24.45], [-7.72, -5.93, 36.12], [-3.15, -8.93, 35.96], [-4.59, -7.14, 35.78], [-9.18, -8.51, 34.34], [-3.18, -6.77, 33.97], [-6.93, -5.73, 33.22], [-2.18, -8.66, 32.0], [-3.75, -6.9, 31.73], [-8.06, -8.26, 30.45], [-1.98, -6.47, 30.03], [-5.66, -5.75, 28.93], [-8.63, -8.39, 28.03], [-2.45, -6.59, 27.77], [-6.97, -8.07, 26.45], [-8.14, -6.09, 26.06], [-6.77, -9.96, 36.12], [-9.8, -12.96, 35.96], [-3.65, -11.17, 35.78], [-8.23, -12.54, 34.34], [-9.82, -10.8, 33.97], [-5.99, -9.76, 33.22], [-8.83, -12.69, 32.0], [-2.8, -10.93, 31.73], [-7.1, -12.24, 30.52], [-8.69, -10.48, 30.1], [-4.87, -8.99, 28.99], [-7.75, -12.39, 28.26], [-9.3, -10.7, 27.8], [-5.95, -12.12, 26.7], [-7.52, -10.51, 26.25], [-5.82, -13.98, 36.12], [-5.05, -0.87, 35.96], [-10.29, -15.2, 35.78], [-3.48, -0.45, 34.34], [-8.87, -14.83, 33.97], [-5.04, -13.79, 33.22], [-4.08, -0.6, 32.0], [-9.45, -14.96, 31.73], [-2.32, -0.16, 30.59], [-7.69, -14.53, 30.18], [-3.94, -13.28, 29.21], [-2.96, -0.31, 28.3], [-8.37, -14.66, 27.97], [-4.99, -15.87, 26.94], [-6.62, -14.26, 26.63], [-1.07, -1.9, 36.12], [-4.1, -4.9, 35.96], [-5.54, -3.11, 35.78], [-2.53, -4.48, 34.34], [-4.12, -2.74, 33.97], [-7.88, -1.71, 33.22], [-3.13, -4.63, 32.0], [-4.7, -2.87, 31.73], [-1.37, -4.22, 30.52], [-2.91, -2.49, 30.12], [-6.62, -1.53, 29.08], [-1.9, -4.33, 28.12], [-3.44, -2.53, 27.88], [-7.78, -3.71, 26.72], [-1.6, -1.93, 26.5]], "largest_force_eV_per_A": 0.042}, "run_times": ["structure search with the learned potential PET-MAD and D3 (180 atoms): 225 s on 16 vCPUs (AMD EPYC).", "r²SCAN+rVV10 potentials and edges of a bulk crystal in our DFT code (2 atoms): 4 s on 16 vCPUs (AMD EPYC).", "HSE06 band edges of a bulk crystal in our DFT code (2 atoms): 9 s on 16 vCPUs (Intel Xeon).", "r²SCAN+rVV10 relaxation of a slab in our DFT code, 5 runs (60 to 180 atoms): 148 to 1,887 s each on 16 vCPUs (Intel Xeon).", "r²SCAN+rVV10 single point of a slab in our DFT code, 5 runs (60 to 180 atoms): 64 to 805 s each on 16 vCPUs (Intel Xeon)."]}